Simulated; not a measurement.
{"formula": "ZrAt2Cl", "space_group": "Cmcm", "property": "orbital make-up of the electronic states", "method": {"name": "r²SCAN+rVV10, with Löwdin's projections of the states", "program": "our DFT code", "known_error": "In our tests on 61 crystals, our DFT code and VASP agreed within 0.05 eV on a centre and 1 point on a share nine times in ten, but another choice of orbitals often changes a share by 10 to 60% of itself, and typically moves a centre by 0.1 eV, or by 0.3 for an early metal's d and 0.7 for a metal's p."}, "notes": ["Our DFT code projects the states on free atoms' orbitals, made orthogonal by Löwdin's method, and our own script averages over energy, so counts and shares are approximate.", "A shell's centre is the mean energy of the middle 80% of its filled states, over all its element's atoms, and its marks are the means around their 10% and 90% points. Its count includes its share of the bonds, so a formally empty shell has one too.", "Energies are from the Fermi level, and states are counted down to −17 eV. A shell may have gaps between its marks, so its centre is a mean and needn't be a level. Weight in a distant band can pull a mark far out, and the centre too.", "Densities of states are of both spins, and are converged to about 5%, except beside narrow peaks and in dips. Those at the Fermi level are averaged over about 0.1 eV, so beside a steep edge they take in its tail.", "The rest of the states lies in shells that aren't named, such as most elements' outer s, or in no orbital, as between the atoms. Most metals' empty p shells aren't projected on, so their neighbours' counts and shares take in part of that weight.", "These states are calculated without spin–orbit coupling, which would split At 6p.", "The remaining notes are on the crystal's structure and ground state.", "Nearly all the compounds of At from which the hull is built are copies of like elements' compounds, so a missing competing phase is likelier than usual.", "Spin–orbit coupling, left out unless a result names it, is strong in At. In our r²SCAN tests it raised four astatides' formation energies by 0.2 eV per At atom, lowered KAtF₄'s by as much, and narrowed the astatides' gaps by up to 0.9 eV."], "structure": {"cell": {"a": 13.822, "b": 6.646, "c": 6.352}, "sites": [["Zr", "4a", 0, 0, 0], ["At", "8g", 0.1559, 0.2075, 0.25], ["Cl", "4c", 0, 0.7016, 0.25]], "relaxed_in": "r²SCAN+rVV10", "starting_structure": "a guess, made by putting other elements into another crystal's structure, with its cell estimated from like compounds, by learned potentials and a fit to DFT's volumes"}, "values": {"filled_shells": {"Zr 4d": {"electrons_per_atom": 2.7, "centre_eV": -3.75, "lower_mark_eV": -7.3, "upper_mark_eV": -0.8}, "At 6p": {"electrons_per_atom": 5.2, "centre_eV": -3.65, "lower_mark_eV": -5.2, "upper_mark_eV": -2.5}, "Cl 3p": {"electrons_per_atom": 5.3, "centre_eV": -5.75, "lower_mark_eV": -6.6, "upper_mark_eV": -4.3}}, "states_at_the_fermi_level_per_eV_per_atom": 0.22, "mean_states_per_eV_per_atom_in_ranges_from_the_fermi_level": {"−1.5 to 0 eV": 0.13, "−0.3 to 0 eV": 0.14, "0 to 0.3 eV": 0.36, "0 to 1.5 eV": 0.74}, "shares_at_the_fermi_level_percent": {"Zr 4d": 76, "At 6p": 17, "Cl 3p": 3, "the rest": 5}, "states_at_the_fermi_level_per_eV_per_atom_of_its_element": {"Zr 4d": 0.66, "At 6p": 0.072, "Cl 3p": 0.028}}, "ground_state": {"method": "r²SCAN+rVV10", "program": "our DFT code", "energy_above_hull_meV_per_atom": 8, "magnetic_order": "none"}, "notes_on_the_results": {"notes": ["Within 1.5 eV of the Fermi level the density of states, per eV and atom and averaged over about 0.1 eV, is highest (1.71) at +0.55 eV. It stays above half of that from +0.28 to +0.97 eV. Within 1.5 eV of the Fermi level it is lowest (0.097) at −0.40 eV."]}, "run_times": {"this_property": ["Our DFT code, r²SCAN+rVV10 single point with density of states (8 atoms, 6×6×6 k-mesh, 11×11×11 k-mesh for the density of states): 34 s on 16 vCPUs (Intel Xeon)."]}}